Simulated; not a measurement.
{"series": "Reactions of Sn(CH3)4 in the gas: abstraction at C–H", "what_changes": "the other molecule", "about": "These values are gathered from the members' own records, and the series may have further members that aren't given here. A pair of members is compared in the methods that have both. The methods disagree on it if two put it in opposite orders, each by more than any stated margin, and it's otherwise too close to tell if one is within that margin. Signs are counted likewise. A percentage is null where the mean size is within the margin. Agreement between methods doesn't show that they're right.", "quantities": [{"quantity": "the reaction's enthalpy at 298 K, in kJ/mol", "methods_and_checks": ["Single points in def2-TZVPD in PySCF, on ωB97X-D3(BJ) structures (or in a few cases ωB97X-V's) that the learned potential OrbMol-v2 proposed, with harmonic thermal terms. Each is one reaction of free molecules in the gas, which was listed by rule, and the pair may react faster in another way. Against measurements on small molecules, ωB97M-V missed three of our five marks. Its reaction enthalpies are off by 7 kJ/mol on average (8%) in 27 cases with no transition metal, which passed, and by 20 (24%) in 14 with one, which missed. Its 16 rates of abstraction are off threefold on average, which passed. Its 12 other rates are off twentyfold, and their changes between like cases by 106%, which missed. The worst are its only two of transition metals: Ti(NMe2)4 with NH3 is ten million times too slow, for no known reason, and Fe(CO)4 with H2, which changes spin, 20,000 times too fast. Its 20 activation energies are off by 7 kJ/mol (42%), which missed. In that order CCSD(T), which lacks that Ti case, is off by 6%, 16%, elevenfold, eightfold and 21%. Four more cases have no calculated rate. Nearly all the rates are of silanes and germanes, and none is of Mo, W, Ru, Rh or Ir, nor of an exchange between centres, a silylation, an addition to an oxo or a transfer of O."], "members": [{"member": "Sn(CH3)4 + Br → Sn(CH2)(CH3)3 + HBr", "ωB97M-V": 71.6, "PW6B95-D3(BJ)": 65.7, "PBE0-D3(BJ)": 58.8, "r²SCAN-D4": 45.0}, {"member": "Sn(CH3)4 + CF3 → Sn(CH2)(CH3)3 + CHF3", "ωB97M-V": -15.4, "PW6B95-D3(BJ)": -8.3, "PBE0-D3(BJ)": -8.7, "r²SCAN-D4": -10.5}, {"member": "Sn(CH3)4 + CH3 → Sn(CH2)(CH3)3 + CH4", "ωB97M-V": -9.0, "PW6B95-D3(BJ)": -11.9, "PBE0-D3(BJ)": -9.9, "r²SCAN-D4": -9.9}, {"member": "Sn(CH3)4 + Cl → Sn(CH2)(CH3)3 + HCl", "ωB97M-V": -1.5, "PW6B95-D3(BJ)": -1.5, "PBE0-D3(BJ)": -6.5, "r²SCAN-D4": -18.1}, {"member": "Sn(CH3)4 + F → Sn(CH2)(CH3)3 + HF", "ωB97M-V": -130.8, "PW6B95-D3(BJ)": -131.2, "PBE0-D3(BJ)": -132.5, "r²SCAN-D4": -145.3}, {"member": "Sn(CH3)4 + H → Sn(CH2)(CH3)3 + H2", "ωB97M-V": -1.4, "PW6B95-D3(BJ)": -3.7, "PBE0-D3(BJ)": 1.2, "r²SCAN-D4": -18.7}, {"member": "Sn(CH3)4 + NH2 → Sn(CH2)(CH3)3 + NH3", "ωB97M-V": -17.4, "PW6B95-D3(BJ)": -17.0, "PBE0-D3(BJ)": -18.4, "r²SCAN-D4": -20.1}, {"member": "Sn(CH3)4 + O → Sn(CH2)(CH3)3 + OH (O as a triplet)", "ωB97M-V": 0.0, "PW6B95-D3(BJ)": 1.3, "PBE0-D3(BJ)": -6.4, "r²SCAN-D4": -24.9}, {"member": "Sn(CH3)4 + OH → Sn(CH2)(CH3)3 + H2O", "ωB97M-V": -59.9, "PW6B95-D3(BJ)": -59.1, "PBE0-D3(BJ)": -61.7, "r²SCAN-D4": -68.3}], "agreement": {"margin": 4.0, "all methods": {"on_each_member's_sign": {"agree": 6, "disagree": 0, "too_close_to_tell": 3}, "on_each_pair's_order": {"agree": 22, "disagree": 8, "too_close_to_tell": 6}}, "PW6B95-D3(BJ) against ωB97M-V": {"on_each_member's_sign": {"agree": 6, "disagree": 0, "too_close_to_tell": 3}, "on_each_pair's_order": {"agree": 31, "disagree": 0, "too_close_to_tell": 5}, "mean_difference": -0.211, "mean_absolute_difference_as_percent_of_the_mean_size": 6.9, "mean_absolute_difference_in_changes_between_members_as_percent_of_their_mean_size": 6.9}, "PBE0-D3(BJ) against ωB97M-V": {"on_each_member's_sign": {"agree": 6, "disagree": 0, "too_close_to_tell": 3}, "on_each_pair's_order": {"agree": 27, "disagree": 0, "too_close_to_tell": 9}, "mean_difference": -2.26, "mean_absolute_difference_as_percent_of_the_mean_size": 12.7, "mean_absolute_difference_in_changes_between_members_as_percent_of_their_mean_size": 11.0}, "r²SCAN-D4 against ωB97M-V": {"on_each_member's_sign": {"agree": 6, "disagree": 0, "too_close_to_tell": 3}, "on_each_pair's_order": {"agree": 22, "disagree": 7, "too_close_to_tell": 7}, "mean_difference": -11.9, "mean_absolute_difference_as_percent_of_the_mean_size": 38.0, "mean_absolute_difference_in_changes_between_members_as_percent_of_their_mean_size": 22.7}}}, {"quantity": "the enthalpy of the fastest path's highest saddle over the free reactants at 298 K, in kJ/mol", "methods_and_checks": ["Single points in def2-TZVPD in PySCF, on ωB97X-D3(BJ) structures (or in a few cases ωB97X-V's) that the learned potential OrbMol-v2 proposed, with harmonic thermal terms. Each is one reaction of free molecules in the gas, which was listed by rule, and the pair may react faster in another way. Against measurements on small molecules, ωB97M-V missed three of our five marks. Its reaction enthalpies are off by 7 kJ/mol on average (8%) in 27 cases with no transition metal, which passed, and by 20 (24%) in 14 with one, which missed. Its 16 rates of abstraction are off threefold on average, which passed. Its 12 other rates are off twentyfold, and their changes between like cases by 106%, which missed. The worst are its only two of transition metals: Ti(NMe2)4 with NH3 is ten million times too slow, for no known reason, and Fe(CO)4 with H2, which changes spin, 20,000 times too fast. Its 20 activation energies are off by 7 kJ/mol (42%), which missed. In that order CCSD(T), which lacks that Ti case, is off by 6%, 16%, elevenfold, eightfold and 21%. Four more cases have no calculated rate. Nearly all the rates are of silanes and germanes, and none is of Mo, W, Ru, Rh or Ir, nor of an exchange between centres, a silylation, an addition to an oxo or a transfer of O."], "members": [{"member": "Sn(CH3)4 + CF3 → Sn(CH2)(CH3)3 + CHF3", "ωB97M-V": 32.6, "PW6B95-D3(BJ)": 31.1, "PBE0-D3(BJ)": 25.2, "r²SCAN-D4": 20.3}, {"member": "Sn(CH3)4 + CH3 → Sn(CH2)(CH3)3 + CH4", "ωB97M-V": 53.9, "PW6B95-D3(BJ)": 43.7, "PBE0-D3(BJ)": 38.7, "r²SCAN-D4": 39.7}, {"member": "Sn(CH3)4 + Cl → Sn(CH2)(CH3)3 + HCl", "ωB97M-V": -15.2, "PW6B95-D3(BJ)": -25.8, "PBE0-D3(BJ)": -36.1, "r²SCAN-D4": -49.5}, {"member": "Sn(CH3)4 + H → Sn(CH2)(CH3)3 + H2", "ωB97M-V": 39.1, "PW6B95-D3(BJ)": 30.6, "PBE0-D3(BJ)": 26.8, "r²SCAN-D4": 10.5}, {"member": "Sn(CH3)4 + NH2 → Sn(CH2)(CH3)3 + NH3", "ωB97M-V": 34.7, "PW6B95-D3(BJ)": 25.7, "PBE0-D3(BJ)": 18.4, "r²SCAN-D4": 12.5}, {"member": "Sn(CH3)4 + O → Sn(CH2)(CH3)3 + OH (O as a triplet)", "ωB97M-V": 16.3, "PW6B95-D3(BJ)": 6.8, "PBE0-D3(BJ)": -1.9, "r²SCAN-D4": -23.8}, {"member": "Sn(CH3)4 + OH → Sn(CH2)(CH3)3 + H2O", "ωB97M-V": 0.2, "PW6B95-D3(BJ)": -10.9, "PBE0-D3(BJ)": -15.3, "r²SCAN-D4": -27.4}], "agreement": {"margin": 4.0, "all methods": {"on_each_member's_sign": {"agree": 5, "disagree": 1, "too_close_to_tell": 1}, "on_each_pair's_order": {"agree": 17, "disagree": 1, "too_close_to_tell": 3}}, "PW6B95-D3(BJ) against ωB97M-V": {"on_each_member's_sign": {"agree": 6, "disagree": 0, "too_close_to_tell": 1}, "on_each_pair's_order": {"agree": 19, "disagree": 0, "too_close_to_tell": 2}, "mean_difference": -8.63, "mean_absolute_difference_as_percent_of_the_mean_size": 31.5, "mean_absolute_difference_in_changes_between_members_as_percent_of_their_mean_size": 11.3}, "PBE0-D3(BJ) against ωB97M-V": {"on_each_member's_sign": {"agree": 5, "disagree": 0, "too_close_to_tell": 2}, "on_each_pair's_order": {"agree": 19, "disagree": 0, "too_close_to_tell": 2}, "mean_difference": -15.1, "mean_absolute_difference_as_percent_of_the_mean_size": 55.1, "mean_absolute_difference_in_changes_between_members_as_percent_of_their_mean_size": 17.6}, "r²SCAN-D4 against ωB97M-V": {"on_each_member's_sign": {"agree": 5, "disagree": 1, "too_close_to_tell": 1}, "on_each_pair's_order": {"agree": 17, "disagree": 1, "too_close_to_tell": 3}, "mean_difference": -25.6, "mean_absolute_difference_as_percent_of_the_mean_size": 93.4, "mean_absolute_difference_in_changes_between_members_as_percent_of_their_mean_size": 42.8}}}]}